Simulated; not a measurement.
{"material": "amorphous Al₆₈Ta₂₅Si₇ oxide", "family": "silicate, aluminate and oxynitride glasses", "design": {"Al": 68, "Mg": 0, "Sr": 0, "La": 0, "Y": 0, "Sc": 0, "Ta": 25, "Ti": 0, "nitrogen": 0}, "nominal_atomic_percent": {"Al": 24.42, "Ta": 8.98, "Si": 2.51, "O": 64.09}, "method": "One small cell of this glass, which a learned potential quenched from the melt. r²SCAN in the DFT code relaxed the atoms without spin, in a cell whose volume the potential had set, and HSE06 was run on the result. A gap lies between a cell's highest filled and lowest empty levels at Γ, so tail and defect states count. The formation energy is from the elements' crystals and O₂ and N₂ molecules, with no correction. The quench is many orders of magnitude faster than any real melt's, and the glass has no hydrogen or pores, so a deposited film may be denser or lighter. This composition may crystallise or unmix when it is really melted.", "check_against_measurements": "None of these values has been checked against measurements.", "atoms_in_the_cell": {"Al": 19, "O": 50, "Si": 2, "Ta": 7}, "shows_crystalline_order": false, "formation_energy_ev_per_atom": -3.039, "r2scan_gap_ev": 4.123, "hse06_gap_ev": 5.287, "relaxation": {"converged": true, "steps": 10, "energy_change_ev": -0.228, "largest_force_left_ev_per_angstrom": 0.051}, "structure_from_the_learned_potential": {"cubic_cell_side_angstrom": 9.994, "positions_angstrom": {"Al": [[2.648, 6.611, 9.202], [8.804, 1.031, 3.433], [2.322, 1.471, 8.408], [4.56, 1.458, 4.083], [2.536, 9.072, 7.247], [3.973, 3.67, 8.282], [4.827, 5.522, 1.611], [4.038, 2.274, 1.252], [9.076, 4.803, 0.141], [9.539, 0.156, 7.123], [6.569, 7.455, 6.398], [8.685, 3.979, 4.975], [4.655, 7.59, 3.869], [6.346, 3.145, 0.12], [1.584, 6.861, 5.248], [6.926, 9.418, 4.673], [6.373, 4.848, 7.266], [3.641, 8.39, 1.305], [6.113, 9.977, 1.687]], "O": [[2.932, 7.494, 4.108], [0.453, 4.482, 1.175], [7.93, 3.615, 0.402], [6.276, 6.242, 1.133], [4.893, 1.187, 2.374], [2.489, 5.284, 5.596], [5.954, 1.021, 5.08], [9.446, 1.686, 1.985], [5.704, 4.188, 8.786], [7.565, 6.286, 7.466], [8.269, 7.431, 2.432], [8.508, 6.52, 0.012], [8.213, 0.092, 5.771], [9.053, 8.671, 7.902], [0.543, 6.338, 6.683], [8.266, 2.376, 4.437], [2.489, 2.474, 2.055], [2.183, 9.028, 2.024], [3.691, 2.309, 9.45], [0.24, 3.783, 5.735], [0.35, 7.222, 4.023], [0.239, 0.192, 3.994], [8.471, 5.358, 4.033], [7.363, 0.043, 3.056], [4.302, 3.192, 4.173], [1.077, 1.928, 9.591], [4.996, 8.539, 2.445], [9.8, 4.688, 8.482], [4.724, 3.805, 6.667], [1.24, 0.255, 7.624], [6.149, 1.299, 0.228], [7.853, 7.725, 5.022], [5.556, 8.375, 5.117], [7.416, 3.812, 6.264], [3.127, 0.514, 4.414], [6.971, 8.786, 0.583], [4.288, 9.473, 0.123], [3.211, 7.722, 8.027], [3.701, 0.369, 7.697], [4.78, 5.821, 3.424], [2.352, 2.895, 7.336], [5.007, 3.781, 1.267], [1.678, 8.572, 5.806], [5.558, 5.979, 6.06], [6.077, 1.604, 7.683], [8.84, 1.719, 7.471], [6.178, 8.721, 7.659], [3.551, 6.631, 0.806], [0.941, 7.015, 9.3], [2.791, 5.007, 8.496]], "Si": [[8.751, 6.925, 3.883], [7.439, 7.314, 1.047]], "Ta": [[1.187, 4.412, 7.17], [7.351, 1.83, 6.318], [1.856, 9.293, 3.873], [9.406, 6.915, 8.196], [0.819, 2.649, 1.25], [4.258, 4.77, 5.099], [5.39, 0.068, 8.668]]}}, "structure_relaxed_by_dft": {"cubic_cell_side_angstrom": 9.994, "positions_angstrom": {"Al": [[2.663, 6.587, 9.216], [8.823, 1.057, 3.35], [2.31, 1.54, 8.328], [4.496, 1.417, 4.127], [2.49, 9.046, 7.283], [3.988, 3.672, 8.22], [4.842, 5.513, 1.614], [4.201, 2.137, 1.144], [9.117, 4.825, 0.218], [9.525, 0.172, 7.12], [6.541, 7.468, 6.4], [8.674, 3.969, 4.948], [4.665, 7.563, 3.918], [6.365, 3.241, 0.118], [1.598, 6.842, 5.297], [6.944, 9.448, 4.671], [6.365, 4.892, 7.227], [3.657, 8.369, 1.339], [6.091, 9.95, 1.71]], "O": [[2.954, 7.456, 4.202], [0.506, 4.474, 1.222], [7.953, 3.648, 0.45], [6.302, 6.242, 1.154], [4.897, 1.127, 2.454], [2.46, 5.228, 5.605], [5.942, 1.032, 5.088], [9.54, 1.685, 1.923], [5.702, 4.231, 8.762], [7.539, 6.307, 7.457], [8.305, 7.443, 2.438], [8.523, 6.536, 0.028], [8.175, 0.117, 5.81], [9.08, 8.646, 7.851], [0.56, 6.285, 6.717], [8.283, 2.365, 4.414], [2.578, 2.332, 1.855], [2.206, 8.984, 2.088], [3.718, 2.266, 9.336], [0.203, 3.761, 5.767], [0.386, 7.25, 4.051], [0.2, 0.163, 3.984], [8.517, 5.373, 4.038], [7.378, 0.051, 3.049], [4.136, 3.151, 4.18], [1.035, 2.187, 9.402], [5.016, 8.469, 2.472], [9.772, 4.713, 8.512], [4.795, 3.794, 6.608], [1.221, 0.262, 7.679], [6.005, 1.423, 0.301], [7.86, 7.744, 5.013], [5.565, 8.414, 5.131], [7.421, 3.83, 6.247], [3.074, 0.449, 4.454], [6.98, 8.811, 0.597], [4.312, 9.524, 0.208], [3.236, 7.754, 8.102], [3.673, 0.359, 7.637], [4.778, 5.781, 3.438], [2.417, 2.918, 7.216], [4.997, 3.776, 1.246], [1.622, 8.547, 5.866], [5.509, 6.004, 6.034], [6.133, 1.584, 7.753], [8.84, 1.748, 7.432], [6.097, 8.729, 7.703], [3.568, 6.624, 0.811], [0.957, 7.039, 9.28], [2.777, 4.988, 8.493]], "Si": [[8.781, 6.947, 3.9], [7.448, 7.336, 1.065]], "Ta": [[1.139, 4.368, 7.204], [7.324, 1.858, 6.324], [1.795, 9.232, 3.902], [9.409, 6.908, 8.224], [0.905, 2.651, 1.165], [4.205, 4.734, 5.069], [5.298, 0.091, 8.648]]}}, "run_times": ["a learned potential's quench at 7 K/ps in LAMMPS, 4 melts to a run, 4 runs (401 atoms): 5,173 to 5,229 s each on 4 vCPUs (AMD EPYC).", "a learned potential's quench of 6 small cells in LAMMPS (78 atoms): 255 s on 4 vCPUs (AMD EPYC).", "r²SCAN relaxation, 6 runs (78 atoms): 30 to 70 s each on 16 vCPUs (AMD EPYC, Intel Xeon).", "r²SCAN single point, 6 runs (78 atoms): 7 to 11 s each on 16 vCPUs (AMD EPYC, Intel Xeon).", "HSE06 single point, 6 runs (78 atoms): 13 to 23 s each on 16 vCPUs (AMD EPYC)."]}